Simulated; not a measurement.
{"formula": "La2NiGa7", "space_group": "P4mm", "property": "orbital make-up of the electronic states", "method": {"name": "r²SCAN, with Löwdin's projections of the states", "program": "our DFT code", "known_error": "In our tests on 61 crystals, our DFT code and VASP agreed within 0.05 eV on a centre and 1 point on a share nine times in ten, but another choice of orbitals often changes a share by 10 to 60% of itself, and typically moves a centre by 0.1 eV, or by 0.3 for an early metal's d and 0.7 for a metal's p."}, "notes": ["Our DFT code projects the states on free atoms' orbitals, made orthogonal by Löwdin's method, and our own script averages over energy, so counts and shares are approximate.", "A shell's centre is the mean energy of the middle 80% of its filled states, over all its element's atoms, and its marks are the means around their 10% and 90% points. Its count includes its share of the bonds, so a formally empty shell has one too.", "Energies are from the Fermi level, and states are counted down to −12 eV, or −17 for La 5d, Ga 4s and Ga 4p. A shell may have gaps between its marks, so its centre is a mean and needn't be a level. Weight in a distant band can pull a mark far out, and the centre too.", "Densities of states are of both spins, and are converged to about 5%, except beside narrow peaks and in dips. Those at the Fermi level are averaged over about 0.1 eV, so beside a steep edge they take in its tail.", "The rest of the states lies in shells that aren't named, such as most elements' outer s, or in no orbital, as between the atoms. Most metals' empty p shells aren't projected on, so their neighbours' counts and shares take in part of that weight.", "The d shell of La is wide enough to take in part of the neighbours' states, so its weight in the filled states and at the Fermi level can be too high.", "The f shell of La is empty in the free atom, so its count is mixed in from other states, and its weight in the filled states and at the Fermi level depends much on the projection."], "structure": {"cell": {"a": 4.332, "c": 10.359}, "sites": [["La", "1a", 0, 0, 0], ["La", "1b", 0.5, 0.5, 0.4844], ["Ni", "1a", 0, 0, 0.3486], ["Ga", "1a", 0, 0, 0.5754], ["Ga", "1b", 0.5, 0.5, 0.1023], ["Ga", "1b", 0.5, 0.5, 0.8627], ["Ga", "2c", 0.5, 0, 0.2482], ["Ga", "2c", 0.5, 0, 0.7284]], "relaxed_in": "r²SCAN", "starting_structure": "a guess, made by putting other elements into another crystal's structure, and relaxing or resizing it with learned potentials"}, "values": {"filled_shells": {"La 5d": {"electrons_per_atom": 2.2, "centre_eV": -2.61, "lower_mark_eV": -7.3, "upper_mark_eV": -0.5}, "La 4f": {"electrons_per_atom": 0.2, "centre_eV": -1.62, "lower_mark_eV": -4.9, "upper_mark_eV": -0.2}, "Ni 3d": {"electrons_per_atom": 8.9, "centre_eV": -1.91, "lower_mark_eV": -2.9, "upper_mark_eV": -1.1}, "Ga 4s": {"electrons_per_atom": 1.0, "centre_eV": -6.61, "lower_mark_eV": -9.8, "upper_mark_eV": -2.4}, "Ga 4p": {"electrons_per_atom": 2.0, "centre_eV": -3.42, "lower_mark_eV": -8.2, "upper_mark_eV": -0.9}}, "states_at_the_fermi_level_per_eV_per_atom": 0.22, "mean_states_per_eV_per_atom_in_ranges_from_the_fermi_level": {"−1.5 to 0 eV": 0.52, "−0.3 to 0 eV": 0.24, "0 to 0.3 eV": 0.28, "0 to 1.5 eV": 0.43}, "shares_at_the_fermi_level_percent": {"Ga 4p": 44, "La 5d": 23, "Ga 4s": 12, "Ni 3d": 10, "La 4f": 7, "the rest": 4}, "states_at_the_fermi_level_per_eV_per_atom_of_its_element": {"La 5d": 0.25, "La 4f": 0.075, "Ni 3d": 0.22, "Ga 4s": 0.035, "Ga 4p": 0.14}}, "ground_state": {"method": "r²SCAN", "program": "our DFT code", "energy_above_hull_meV_per_atom": 15, "magnetic_order": "none"}, "notes_on_the_results": {"notes": ["Within 1.5 eV of the Fermi level the density of states, per eV and atom and averaged over about 0.1 eV, is highest (1.05) at the lower end of that range. Within 1.5 eV of the Fermi level it is lowest (0.19) at +0.35 eV.", "The remaining notes are on the crystal's structure and ground state.", "The crystal lies 15 meV per atom above another structure of this formula, one built by analogy with a form of La₂NiAl₇, in space group I4_1md."]}, "run_times": {"this_property": ["Our DFT code, r²SCAN single point with density of states (10 atoms, 256 k-points, 1,575-point k-mesh for the density of states): 32 s on 16 vCPUs (AMD EPYC)."]}}